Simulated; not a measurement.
{"formula": "Cs2BaCd2O4", "space_group": "C2/m", "property": "band gap", "method": {"name": "HSE06, without phonons or spin–orbit coupling, but for the values that name the coupling", "program": "dft", "known_error": "In our tests on 31 oxides and halides of Zn, Cd, Ga, In, Ge, Sn or Sb, HSE06's gap was nearly always narrower than the measured one, by 0.55 eV on average."}, "notes": ["Coordinates of k are in the reciprocal axes of the conventional cell."], "structure": {"cell": {"a": 13.685, "b": 3.98, "c": 9.909, "beta": 130.98}, "sites": [["Cs", "4i", 0.1662, 0, 0.7687], ["Ba", "2a", 0, 0, 0], ["Cd", "4i", 0.3653, 0, 0.6312], ["O", "4i", 0.2199, 0, 0.3462], ["O", "4i", 0.4428, 0, 0.125]], "relaxed_in": "r²SCAN", "starting_structure": "a guess, made by putting other elements into another crystal's structure, and relaxing or resizing it with learned potentials"}, "values": {"band_gap_eV": 2.81, "gap_type": "indirect", "valence_top_at": "zone-boundary point k = (0.5, 0.5, 0)", "conduction_bottom_at": "Γ", "least_direct_gap_eV": 2.87, "least_direct_gap_at": "Γ", "band_gap_with_spin_orbit_eV": 2.8}, "ground_state": {"method": "r²SCAN", "program": "dft", "energy_above_hull_meV_per_atom": 0, "band_gap_eV": 1.93, "magnetic_order": "none"}, "notes_on_the_results": {"notes": ["The gap with spin–orbit coupling is HSE06's, less the 0.01 eV that the coupling takes from the gap in r²SCAN on this structure."]}, "run_times": {"this_property": ["HSE06 single point with band energies (9 atoms, 60 k-points, bands at 4 k-points): 15 s on 16 vCPUs (AMD EPYC).", "r²SCAN+SOC single point with band energies (9 atoms, 48 k-points, with a search for the band edges over many further k-points): 16 s on 16 vCPUs (Intel Xeon).", "Together these used 8.3 vCPU-minutes.", "Of these, the runs added for a study of the band edges with spin–orbit coupling (methods run: r²SCAN+SOC) used 4.3 vCPU-minutes.", "A calculation may also rest on runs that weren't added for it."]}}